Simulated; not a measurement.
{"series": "Ordered monolayers: R = octyl; bare rutile GeO₂(110); 4.20 molecules per nm²", "what_changes": "the head", "about": "These values are gathered from the members' own records, and the series may have further members that aren't given here. A pair of members is compared in the methods that have both. The methods disagree on it if two put it in opposite orders, each by more than any stated margin, and it's otherwise too close to tell if one is within that margin. Signs are counted likewise. A percentage is null where the mean size is within the margin. Agreement between methods doesn't show that they're right.", "quantities": [{"quantity": "the energy of the equation, per molecule, in eV", "methods_and_checks": ["Plane-wave PAW DFT in VASP 6.6.1, at 0 K with no vibrations. rev-vdW-DF2 relaxed the structures, and r²SCAN+rVV10, optB88-vdW and BEEF-vdW are single points on those. These calculations missed our marks against measured monolayers, as their changes of work function are off by 69 to 87%, mostly too negative, and their energies are unchecked. A second, harder search of 55 random layers found a packing over 0.1 eV lower for 3 of them, by up to 0.3 eV (16%). It moved their changes of work function, which depend strongly on the packing, by about 0.14 eV (12%) on average, and by up to 1.6 eV."], "members": [{"member": "R–COOH → RCOO* + H*", "note": "Protons moved as it relaxed. In each cell the molecules have given 2 to the face, where by the equation they give 3. The values are of the relaxed structure.", "rev-vdW-DF2": -2.34, "r²SCAN+rVV10": -2.64, "optB88-vdW": -2.72, "BEEF-vdW": -1.62}, {"member": "R–NH₂ → RNH₂*", "note": "Not every molecule has a bond to the face, going by distances.", "rev-vdW-DF2": -1.96, "r²SCAN+rVV10": -2.08, "optB88-vdW": -2.27, "BEEF-vdW": -1.61}, {"member": "R–OH → RO* + H*", "note": "Protons moved as it relaxed. In each cell the molecules have given 2 to the face, where by the equation they give 3. The values are of the relaxed structure.", "rev-vdW-DF2": -1.88, "r²SCAN+rVV10": -2.09, "optB88-vdW": -2.21, "BEEF-vdW": -1.3}, {"member": "R–PO(OH)₂ → RPO₃H* + H*", "note": "Not every molecule has a bond to the face, going by distances. A proton has passed between the cell's heads, which hold 0 and 1 and 2 acidic H, so the equation gives only their average form.", "rev-vdW-DF2": -2.95, "r²SCAN+rVV10": -3.3, "optB88-vdW": -3.34, "BEEF-vdW": -2.3}, {"member": "R–SH → RS* + H*", "note": "Not every molecule has a bond to the face, going by distances. Protons moved as it relaxed. In each cell the molecules have given 2 to the face, where by the equation they give 3. The values are of the relaxed structure.", "rev-vdW-DF2": -1.72, "r²SCAN+rVV10": -1.83, "optB88-vdW": -2.03, "BEEF-vdW": -1.36}, {"member": "R–SO₃H → RSO₃* + H*", "note": "Not every molecule has a bond to the face, going by distances.", "rev-vdW-DF2": -2.38, "r²SCAN+rVV10": -2.71, "optB88-vdW": -2.77, "BEEF-vdW": -1.71}], "agreement": {"margin": 0.1, "all methods": {"on_each_member's_sign": {"agree": 6, "disagree": 0}, "on_each_pair's_order": {"agree": 10, "disagree": 0, "too_close_to_tell": 5}}, "r²SCAN+rVV10 against rev-vdW-DF2": {"on_each_member's_sign": {"agree": 6, "disagree": 0}, "on_each_pair's_order": {"agree": 13, "disagree": 0, "too_close_to_tell": 2}, "mean_difference": -0.237, "mean_absolute_difference_as_percent_of_the_mean_size": 10.7, "mean_absolute_difference_in_changes_between_members_as_percent_of_their_mean_size": 23.9}, "optB88-vdW against rev-vdW-DF2": {"on_each_member's_sign": {"agree": 6, "disagree": 0}, "on_each_pair's_order": {"agree": 13, "disagree": 0, "too_close_to_tell": 2}, "mean_difference": -0.352, "mean_absolute_difference_as_percent_of_the_mean_size": 15.9, "mean_absolute_difference_in_changes_between_members_as_percent_of_their_mean_size": 8.6}, "BEEF-vdW against rev-vdW-DF2": {"on_each_member's_sign": {"agree": 6, "disagree": 0}, "on_each_pair's_order": {"agree": 10, "disagree": 0, "too_close_to_tell": 5}, "mean_difference": 0.555, "mean_absolute_difference_as_percent_of_the_mean_size": 25.2, "mean_absolute_difference_in_changes_between_members_as_percent_of_their_mean_size": 35.5}}}, {"quantity": "the change of work function, in eV", "methods_and_checks": ["Plane-wave PAW DFT in VASP 6.6.1, at 0 K with no vibrations. rev-vdW-DF2 relaxed the structures, and r²SCAN+rVV10, optB88-vdW and BEEF-vdW are single points on those. These calculations missed our marks against measured monolayers, as their changes of work function are off by 69 to 87%, mostly too negative, and their energies are unchecked. A second, harder search of 55 random layers found a packing over 0.1 eV lower for 3 of them, by up to 0.3 eV (16%). It moved their changes of work function, which depend strongly on the packing, by about 0.14 eV (12%) on average, and by up to 1.6 eV."], "members": [{"member": "R–COOH → RCOO* + H*", "note": "Protons moved as it relaxed. In each cell the molecules have given 2 to the face, where by the equation they give 3. The values are of the relaxed structure.", "rev-vdW-DF2": -2.49, "r²SCAN+rVV10": -2.55, "optB88-vdW": -2.48, "BEEF-vdW": -2.43}, {"member": "R–NH₂ → RNH₂*", "note": "Not every molecule has a bond to the face, going by distances.", "rev-vdW-DF2": -2.82, "r²SCAN+rVV10": -2.89, "optB88-vdW": -2.83, "BEEF-vdW": -2.81}, {"member": "R–OH → RO* + H*", "note": "Protons moved as it relaxed. In each cell the molecules have given 2 to the face, where by the equation they give 3. The values are of the relaxed structure.", "rev-vdW-DF2": -2.31, "r²SCAN+rVV10": -2.35, "optB88-vdW": -2.31, "BEEF-vdW": -2.26}, {"member": "R–PO(OH)₂ → RPO₃H* + H*", "note": "Not every molecule has a bond to the face, going by distances. A proton has passed between the cell's heads, which hold 0 and 1 and 2 acidic H, so the equation gives only their average form.", "rev-vdW-DF2": -2.41, "r²SCAN+rVV10": -2.46, "optB88-vdW": -2.41, "BEEF-vdW": -2.34}, {"member": "R–SH → RS* + H*", "note": "Not every molecule has a bond to the face, going by distances. Protons moved as it relaxed. In each cell the molecules have given 2 to the face, where by the equation they give 3. The values are of the relaxed structure.", "rev-vdW-DF2": -1.73, "r²SCAN+rVV10": -1.74, "optB88-vdW": -1.74, "BEEF-vdW": -1.68}, {"member": "R–SO₃H → RSO₃* + H*", "note": "Not every molecule has a bond to the face, going by distances.", "rev-vdW-DF2": -1.71, "r²SCAN+rVV10": -1.73, "optB88-vdW": -1.7, "BEEF-vdW": -1.63}], "agreement": {"margin": 0.3, "all methods": {"on_each_member's_sign": {"agree": 6, "disagree": 0}, "on_each_pair's_order": {"agree": 11, "disagree": 0, "too_close_to_tell": 4}}, "r²SCAN+rVV10 against rev-vdW-DF2": {"on_each_member's_sign": {"agree": 6, "disagree": 0}, "on_each_pair's_order": {"agree": 11, "disagree": 0, "too_close_to_tell": 4}, "mean_difference": -0.0417, "mean_absolute_difference_as_percent_of_the_mean_size": 1.9, "mean_absolute_difference_in_changes_between_members_as_percent_of_their_mean_size": 5.4}, "optB88-vdW against rev-vdW-DF2": {"on_each_member's_sign": {"agree": 6, "disagree": 0}, "on_each_pair's_order": {"agree": 11, "disagree": 0, "too_close_to_tell": 4}, "mean_difference": 0.0, "mean_absolute_difference_as_percent_of_the_mean_size": 0.3, "mean_absolute_difference_in_changes_between_members_as_percent_of_their_mean_size": 2.0}, "BEEF-vdW against rev-vdW-DF2": {"on_each_member's_sign": {"agree": 6, "disagree": 0}, "on_each_pair's_order": {"agree": 11, "disagree": 0, "too_close_to_tell": 4}, "mean_difference": 0.0533, "mean_absolute_difference_as_percent_of_the_mean_size": 2.4, "mean_absolute_difference_in_changes_between_members_as_percent_of_their_mean_size": 5.3}}}]}